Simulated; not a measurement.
{"formula": "Ba5As4", "space_group": "Cmce", "property": "band gap", "method": {"name": "HSE06, without phonons or spin–orbit coupling, but for the values that name the coupling", "program": "dft", "known_error": "In our tests on 150 semiconductors to which it gave 1 to 4 eV, HSE06 missed the measured gap by 0.3 eV on average, and was up to about 1 eV too narrow in ionic ones."}, "notes": ["HSE06's band edges were sought on its k-mesh, at points where the ground state's bands lie at or near their edges, and where its own levels pointed to a narrower gap. So a place that symmetry doesn't fix is usually taken from those bands, and is only rough.", "Coordinates of k are in the reciprocal axes of the conventional cell."], "structure": {"cell": {"a": 16.849, "b": 8.544, "c": 8.618}, "sites": [["Ba", "4a", 0, 0, 0], ["Ba", "16g", 0.1469, 0.1689, 0.3357], ["As", "8d", 0.198, 0, 0], ["As", "8f", 0, 0.1051, 0.6042]], "relaxed_in": "r²SCAN+rVV10", "starting_structure": "a guess, made by putting other elements into another crystal's structure, and relaxing or resizing it with learned potentials"}, "values": {"band_gap_eV": 1.15, "gap_type": "indirect", "valence_top_at": "Γ", "conduction_bottom_at": "near k = (0, 0.46, 0)", "least_direct_gap_eV": 1.5, "least_direct_gap_at": "near k = (0, 0.39, 0)", "band_gap_with_spin_orbit_eV": 1.14}, "ground_state": {"method": "r²SCAN+rVV10", "program": "dft", "energy_above_hull_meV_per_atom": 0, "band_gap_eV": 0.8, "magnetic_order": "none"}, "notes_on_the_results": {"notes": ["The gap with spin–orbit coupling is HSE06's, less the 0.01 eV that the coupling takes from the gap in r²SCAN on this structure.", "The remaining notes are on the crystal's structure and ground state.", "The crystal's relaxation began in space group Pnma with 36 atoms in the primitive cell, and ended within 0.03 Å of the higher symmetry of space group Cmce."]}, "run_times": {"this_property": ["HSE06 single point with band energies (18 atoms, 36 k-points, bands at 8 k-points): 76 s on 32 vCPUs (Intel Xeon).", "r²SCAN single point, 2 runs (18 atoms): 17 s (3×3×3 k-mesh) and 37 s (72 k-points) on 4 vCPUs (Intel Xeon).", "r²SCAN single point with band energies, 3 runs (18 atoms, 36 k-points): from 11 s (bands at 47 k-points) to 15 s (bands at 15 k-points) on 16 vCPUs, summing to 39 s.", "r²SCAN+SOC single point with band energies (18 atoms, 36 k-points, with a search for the band edges over many further k-points): 36 s on 16 vCPUs (Intel Xeon).", "Together these used 64 vCPU-minutes.", "Of these, the runs added for a study of the band edges with spin–orbit coupling (methods run: r²SCAN, r²SCAN+SOC) used 24 vCPU-minutes.", "A calculation may also rest on runs that weren't added for it."]}}